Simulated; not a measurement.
{"formula": "LaMoO4F", "space_group": "C2/m", "property": "elastic stiffness", "method": {"name": "r²SCAN, from the stresses under strains of about 1% with the atoms relaxed, at 0 K", "program": "dft", "known_error": "In our tests of r²SCAN on semiconductors and insulators without moments, the bulk modulus was typically 6% from the measured one (167 crystals), and the shear modulus 4%, mostly too high (57)."}, "notes": ["The constants are the independent ones, in Voigt's notation, with x along a and y in the plane of a and b.", "The first three moduli are a polycrystal's, as Hill's means of Reuss's and Voigt's bounds, and they give the sound speeds and the Debye temperature. The hydrostatic bulk modulus is a single crystal's, in the limit of zero pressure. The minimum conductivity is Cahill's estimate of what vibrations alone would carry in the same solid fully disordered, at high temperature, and isn't the crystal's.", "An elastically stable crystal can still have unstable vibrations.", "The remaining notes are on the crystal's structure and ground state.", "In a wide-gap oxide of Ti, V, Nb, Ta, Mo or W, the gap in r²SCAN is typically 0 to 15% below the measured edge of absorption, by our tests."], "caution": "Some of these results are doubtful; see the notes after them.", "values": {"bulk_modulus_GPa": 63.3, "shear_modulus_GPa": 16.5, "young_modulus_GPa": 45.5, "poisson_ratio": 0.38, "elastically_stable": true, "elastic_constants_GPa": {"C11": 95.0, "C12": 29.4, "C13": 61.2, "C22": 133, "C23": 26.7, "C33": 112, "C44": 9.0, "C55": 22.5, "C66": 4.5, "C15": 12.5, "C25": -2.6, "C35": 1.4, "C46": -0.1}, "density_g_per_cm3": 4.05, "hydrostatic_bulk_modulus_GPa": 62.7, "bulk_modulus_bounds_GPa": [62.7, 63.8], "shear_modulus_bounds_GPa": [10.9, 22.0], "universal_anisotropy_index": 5.1, "bulk_over_shear_modulus": 3.84, "young_moduli_along_x_y_z_GPa": [53.2, 122, 69.9], "linear_compressibilities_along_x_y_z_per_TPa": [6.78, 5.13, 4.06], "longitudinal_sound_speed_km_per_s": 4.59, "transverse_sound_speed_km_per_s": 2.02, "mean_sound_speed_km_per_s": 2.28, "debye_temperature_K": 256, "minimum_lattice_thermal_conductivity_W_per_m_K": 0.68}, "structure": {"cell": {"a": 9.981, "b": 7.666, "c": 7.152, "beta": 107.79}, "sites": [["La", "4i", 0.2054, 0, 0.11], ["Mo", "4i", 0.3502, 0, 0.7251], ["F", "4i", 0.0127, 0, 0.8248], ["O", "4i", 0.268, 0, 0.4719], ["O", "4i", 0.467, 0, 0.2238], ["O", "8j", 0.2036, 0.3195, 0.1574]], "relaxed_in": "r²SCAN", "starting_structure": "a guess, made by putting other elements into a known structure and scaling its cell"}, "ground_state": {"method": "r²SCAN", "program": "dft", "energy_above_hull_meV_per_atom": 29, "magnetic_order": "none"}, "notes_on_the_results": {"notes": ["The crystal is so anisotropic that its polycrystal's shear modulus, and what follows from that, is only a rough guide.", "The remaining notes are on the crystal's structure and ground state.", "The crystal's relaxation moved far from the starting structure.", "Another structure of this formula, one built by analogy with a form of SmMoO₄F, in space group P2_1/c, lies 19 meV per atom below the crystal."]}, "run_times": {"this_property": ["r²SCAN relaxation in a fixed cell for the elastic constants, 9 runs (14 atoms, 75 k-points): from 7 s (6 steps) to 40 s (7 steps) on 16 vCPUs, summing to 3.6 min."]}}